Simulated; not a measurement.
{"material": "P-3m1 PtSe₂(0001) on F-43m AlSb(110)", "family": "metals on semiconductors and insulators", "design": {"substrate": "AlSb", "film": "PtSe2", "fit": 1}, "method": "One abrupt interface between two stoichiometric slabs in vacuum, at 0 K, with the film strained to the substrate. Each crystal was relaxed beforehand in r²SCAN+rVV10 in VASP. The learned potential PET-MAD ranked its faces and endings, and with D3 chose the arrangement, and but for a ferromagnet set the film's thinning and inner displacements and each slab's far face, which DFT holds as they are. r²SCAN+rVV10 in our DFT code (PAW, 480 eV, dipole correction) relaxed up to 6 Å on each side of the interface, and the same atoms of each slab alone, for up to three pairs of endings. The values are those of the pair with the highest work of separation less what its two cuts cost in the potential. Band edges are those of the unstrained bulk crystals in HSE06, plus any spin–orbit shift from r²SCAN in VASP, lined up by the atoms' potentials in each slab's middle, and followed to the interface along any field there.", "check_against_measurements": {"summary": "The barriers were compared with published measurements on 249 pairs, whatever face was measured and with a pair's two barriers related by its measured gap, and were 0.45 eV off for electrons and 0.53 for holes (root mean square), with the largest misses on wide gaps. Their differences between two substrates under one metal beat predicting none, though for electrons only narrowly without the gaps of over 5 eV, but those between two metals on one substrate didn't: they were 0.44 eV off against 0.38, though 70% of those measured at 0.2 eV or more had the right sign. The works were compared with those of 62 pairs, mostly from liquid drops on ceramics or glass and then raised by 28% (the median by which the solid metals' calculated surface energies exceed their liquids' measured surface tensions), and were 0.76 J/m² too high on average, most of all on nitrides, SiC and diamond, and their differences were worse than predicting none (1.04 against 0.54 J/m²). The dipole is unchecked. Where two metals' barriers were calculated to differ by 0.65 eV or more, the measured difference was typically a third of that, so a ranking of metals is the calculation's, and may not hold in real contacts. The 25 electron barriers that were calculated at 0.6 eV or less, with 1.5 eV or more for holes, were 0.5 eV too low on average. About a fifth of the library was added after this comparison: most of its magnets, ordered alloys and semimetals, every crystal of over 24 atoms, and those with Pr, Nd or a noble gas. Eleven electron barriers with those metals, seven of them Cr's, were then 0.77 eV off, or 0.43 without Cr on BN, which was 2.2 eV too low. Three more were stopped unfinished.", "properties": {"electron barrier": {"bar": "missed, with an error in a change of substrate of 0.63 eV, against a bar of 0.40 and 1.31 for predicting no change", "least_change_taken_as_resolved": "0.65 eV"}, "hole barrier": {"bar": "missed, with an error in a change of substrate of 0.80 eV, against a bar of 0.40 and 1.71 for predicting no change", "least_change_taken_as_resolved": "0.8 eV"}}, "failed": {"a barrier's change between two metals on one substrate": "an error of 0.44 eV, against a bar of 0.40 and 0.38 for predicting no change", "work of separation": "an error in a change of 1.04 J/m², against a bar of 0.45 and 0.54 for predicting no change"}}, "known_limit": "Against measurements of liquid metals on crystals with a gap, this method's works of separation did worse than predicting no change. They are those of ideal, clean faces, and can be many times the measured ones, above all on diamond, SiC and nitrides. Our DFT code often warns that a k-mesh, which is shifted off Γ, lacks the crystal's symmetry. For 107 bulk crystals with that warning, the HSE06 gaps were within 0.1 eV of VASP's. Its effect on the slabs is untested.", "warnings": ["Nothing tests whether the two crystals would react, or whether this interface could be grown. Other faces, endings or oxygen contents can give very different values."], "substrate": {"formula": "AlSb", "space_group": "F-43m", "lattice_lengths_A": [6.165, 6.165, 6.165], "face": "(110)", "cells_in_the_ending": 1, "outer_planes_before_relaxing": "AlSb, AlSb at 2.2 Å", "hse06_gap_eV": 1.55, "spin_orbit_coupling_included": true, "bare_ionisation_energy_eV": 5.07, "bare_electron_affinity_eV": 3.51}, "film": {"formula": "PtSe2", "space_group": "P-3m1", "lattice_lengths_A": [3.73, 3.73, 5.346], "face": "(0001)", "cells_in_the_ending": 1, "outer_planes_before_relaxing": "Se, Pt at 1.3 Å, Se at 2.6 Å", "bare_work_function_eV": 4.96}, "fit": "12 cells of PtSe₂(0001) on 5 of AlSb(110), with [1-210] along [1-11], in 134.4 Å² and 218 atoms; the film is strained by −2.6% and −4.6% in the plane and +5.9% along its normal", "values": {"electron_barrier_eV": 1.05, "hole_barrier_eV": 0.5, "work_of_separation_J_per_m2": 0.11, "shortest_distance_across_A": 2.58, "interface_dipole_eV": 0.4}, "standard_errors": {}, "definitions": {"electron_barrier_eV": "The substrate's conduction edge less the Fermi level.", "hole_barrier_eV": "The Fermi level less the substrate's valence edge.", "work_of_separation_J_per_m2": "The energy to part the interface into two relaxed slabs, with the film still strained.", "shortest_distance_across_A": "The shortest distance between an atom of the substrate and one of the film.", "interface_dipole_eV": "How far joining raises the film's levels against the substrate's, from where a common vacuum level puts them."}, "search": ["the learned potential PET-MAD, with D3's dispersion, relaxed 32 placings, and has a work of separation of 0.28 J/m² for this one", "AlSb ends, before relaxing and in one cell of its face, in AlSb, AlSb at 2.2 Å", "PtSe₂ ends, before relaxing and in one cell of its face, in Se, Pt at 1.3 Å, Se at 2.6 Å"], "other_endings": [], "bonding": "shortest distance across 2.58 Å (Se–Al, the film's atom first); contacts within 1.17 times their covalent radii and 0.7 Å of both atoms' shortest: Se–Al 3.7 per nm² at 2.58–2.74 Å, Se–Sb 1.5 per nm² at 2.83–2.90 Å", "structure": {"cell_A": [[-8.719, 6.165, 0.0], [-4.359, -12.33, 0.0], [0.0, 0.0, 51.84]], "symbols": "Al Sb Al Sb Al Sb Al Sb Al Sb Al Sb Al Sb Al Sb Al Sb Al Sb Al Sb Al Sb Al Sb Al Sb Al Sb Al Sb Al Sb Al Sb Al Sb Al Sb Al Sb Al Sb Al Sb Al Sb Al Sb Al Sb Al Sb Al Sb Al Sb Al Sb Al Sb Al Sb Al Sb Al Sb Al Sb Al Sb Al Sb Al Sb Al Sb Al Sb Al Sb Al Sb Al Sb Al Sb Al Sb Al Sb Al Sb Al Sb Al Sb Al Sb Al Sb Al Sb Al Sb Al Sb Al Sb Se Pt Se Se Pt Se Se Pt Se Se Pt Se Se Pt Se Se Pt Se Se Pt Se Se Pt Se Se Pt Se Se Pt Se Se Pt Se Se Pt Se Se Pt Se Se Pt Se Se Pt Se Se Pt Se Se Pt Se Se Pt Se Se Pt Se Se Pt Se Se Pt Se Se Pt Se Se Pt Se Se Pt Se Se Pt Se Se Pt Se Se Pt Se Se Pt Se Se Pt Se Se Pt Se Se Pt Se Se Pt Se Se Pt Se Se Pt Se Se Pt Se Se Pt Se", "substrate_atoms": 110, "positions_from_the_learned_potential_A": [[-8.73, -5.68, 7.51], [-6.54, -4.43, 6.7], [-6.54, -3.11, 9.03], [-8.72, -1.56, 9.16], [-8.72, -6.14, 11.32], [-6.54, -4.59, 11.28], [-6.54, -3.08, 13.48], [-8.72, -1.54, 13.48], [-8.72, -6.17, 15.66], [-6.54, -4.62, 15.66], [-6.54, -3.08, 17.84], [-8.72, -1.54, 17.84], [-8.72, -6.17, 20.02], [-6.54, -4.62, 20.02], [-6.54, -3.08, 22.2], [-8.72, -1.54, 22.2], [-8.7, -6.17, 24.37], [-6.52, -4.63, 24.35], [-6.57, -3.12, 26.53], [-8.68, -1.52, 26.51], [-8.8, -6.26, 28.71], [-6.66, -4.61, 28.69], [-8.73, 0.49, 7.51], [-6.54, 1.73, 6.7], [-6.54, 3.06, 9.03], [-8.72, 4.61, 9.16], [-8.72, 0.02, 11.32], [-6.54, 1.57, 11.28], [-6.54, 3.08, 13.48], [-8.72, 4.62, 13.48], [-8.72, 0.0, 15.66], [-6.54, 1.54, 15.66], [-6.54, 3.08, 17.84], [-8.72, 4.62, 17.84], [-8.72, -0.0, 20.02], [-6.54, 1.54, 20.02], [-6.54, 3.08, 22.2], [-8.72, 4.62, 22.2], [-8.73, 0.03, 24.35], [-6.52, 1.48, 24.3], [-6.56, 3.12, 26.36], [-8.72, 4.62, 26.61], [-8.56, 0.01, 28.68], [-6.57, 1.77, 28.58], [-4.37, -5.68, 7.51], [-2.18, -4.43, 6.7], [-2.18, -3.11, 9.03], [-4.36, -1.56, 9.16], [-4.36, -6.14, 11.32], [-2.18, -4.59, 11.28], [-2.18, -3.08, 13.48], [-4.36, -1.54, 13.48], [-4.36, -6.17, 15.66], [-2.18, -4.62, 15.66], [-2.18, -3.08, 17.84], [-4.36, -1.54, 17.84], [-4.36, -6.17, 20.02], [-2.18, -4.62, 20.02], [-2.18, -3.08, 22.2], [-4.36, -1.54, 22.2], [-4.36, -6.18, 24.4], [-2.19, -4.59, 24.43], [-2.19, -3.06, 26.64], [-4.39, -1.57, 26.7], [-4.56, -6.14, 28.68], [-2.2, -4.87, 28.62], [-4.37, 0.49, 7.51], [-6.54, -10.6, 6.7], [-6.54, -9.27, 9.03], [-8.72, -7.72, 9.16], [-4.36, 0.02, 11.32], [-6.54, -10.76, 11.28], [-6.54, -9.25, 13.48], [-8.72, -7.71, 13.48], [-4.36, 0.0, 15.66], [-6.54, -10.79, 15.66], [-6.54, -9.25, 17.84], [-8.72, -7.71, 17.84], [-4.36, -0.0, 20.02], [-6.54, -10.79, 20.02], [-6.54, -9.25, 22.2], [-8.72, -7.71, 22.2], [-4.35, -0.07, 24.43], [-2.19, 1.51, 24.37], [-6.54, -9.26, 26.52], [-8.72, -7.76, 26.52], [-4.45, 0.25, 28.68], [-2.08, 1.42, 28.6], [-4.37, -11.84, 7.51], [-10.9, -4.43, 6.7], [-10.9, -3.11, 9.03], [-4.36, -7.72, 9.16], [-4.36, -12.31, 11.32], [-10.9, -4.59, 11.28], [-10.9, -3.08, 13.48], [-4.36, -7.71, 13.48], [-4.36, -12.33, 15.66], [-10.9, -4.62, 15.66], [-10.9, -3.08, 17.84], [-4.36, -7.71, 17.84], [-8.72, 6.17, 20.02], [-10.9, -4.62, 20.02], [-10.9, -3.08, 22.2], [-4.36, -7.71, 22.2], [-0.02, -0.02, 24.39], [-10.9, -4.67, 24.32], [-10.85, -3.04, 26.39], [-4.36, -7.76, 26.57], [-12.79, -5.96, 28.6], [-10.71, -4.42, 28.57], [-9.11, 0.91, 45.14], [-7.04, 0.75, 43.75], [-7.88, 2.65, 42.38], [-9.07, 0.97, 39.55], [-7.01, 0.81, 38.16], [-7.84, 2.71, 36.78], [-8.94, 1.03, 33.98], [-6.96, 0.86, 32.48], [-7.86, 2.76, 31.12], [-8.75, 4.5, 45.14], [-6.68, 4.34, 43.75], [-11.88, -6.09, 42.38], [-8.71, 4.57, 39.55], [-6.64, 4.41, 38.16], [-11.84, -6.03, 36.78], [-8.53, 4.63, 33.96], [-6.57, 4.46, 32.4], [-11.94, -6.0, 31.16], [-4.03, -10.4, 45.14], [-10.68, -4.39, 43.75], [-11.52, -2.49, 42.38], [-3.99, -10.33, 39.55], [-10.64, -4.32, 38.16], [-11.48, -2.43, 36.78], [-3.98, -10.27, 34.02], [-10.63, -4.27, 32.55], [-11.41, -2.34, 31.19], [-3.66, -6.8, 45.14], [-10.31, -0.79, 43.75], [-2.43, -5.06, 42.38], [-3.62, -6.73, 39.55], [-10.28, -0.73, 38.16], [-2.4, -5.0, 36.78], [-3.5, -6.63, 34.03], [-10.2, -0.68, 32.61], [-2.32, -4.86, 31.4], [-3.3, -3.2, 45.14], [-1.23, -3.36, 43.75], [-2.07, -1.46, 42.38], [-3.26, -3.14, 39.55], [-1.19, -3.3, 38.16], [-2.03, -1.4, 36.78], [-3.29, -3.11, 34.11], [-9.83, 2.96, 32.71], [-1.99, -1.38, 31.27], [-2.94, 0.39, 45.14], [-0.87, 0.23, 43.75], [-6.07, -10.2, 42.38], [-2.9, 0.46, 39.55], [-0.83, 0.3, 38.16], [-6.03, -10.14, 36.78], [-2.84, 0.51, 34.06], [-0.81, 0.34, 32.65], [-5.94, -10.06, 31.25], [-6.93, -8.34, 45.14], [-4.86, -8.5, 43.75], [-5.7, -6.6, 42.38], [-6.89, -8.27, 39.55], [-4.83, -8.43, 38.16], [-5.67, -6.54, 36.78], [-6.9, -8.21, 33.86], [-4.72, -8.34, 32.63], [-5.46, -6.52, 31.16], [-6.57, -4.75, 45.14], [-4.5, -4.9, 43.75], [-5.34, -3.01, 42.38], [-6.53, -4.68, 39.55], [-4.46, -4.84, 38.16], [-5.3, -2.94, 36.78], [-6.56, -4.67, 33.93], [-4.43, -4.77, 32.64], [-5.23, -2.88, 31.2], [-6.21, -1.15, 45.14], [-4.14, -1.31, 43.75], [-4.98, 0.59, 42.38], [-6.17, -1.08, 39.55], [-4.1, -1.24, 38.16], [-4.94, 0.65, 36.78], [-6.16, -1.01, 33.95], [-4.04, -1.22, 32.69], [-4.81, 0.57, 31.21], [-5.84, 2.45, 45.14], [-3.77, 2.29, 43.75], [-8.97, -8.14, 42.38], [-5.8, 2.52, 39.55], [-3.74, 2.36, 38.16], [-8.93, -8.08, 36.78], [-5.74, 2.57, 33.81], [-3.67, 2.39, 32.49], [-8.88, -7.84, 30.79], [-9.84, -6.29, 45.14], [-7.77, -6.44, 43.75], [-8.61, -4.55, 42.38], [-9.8, -6.22, 39.55], [-7.73, -6.38, 38.16], [-8.57, -4.48, 36.78], [-9.74, -6.21, 33.82], [-7.69, -6.31, 32.42], [-8.57, -4.37, 31.16], [-9.48, -2.69, 45.14], [-7.41, -2.85, 43.75], [-8.25, -0.95, 42.38], [-9.44, -2.62, 39.55], [-7.37, -2.78, 38.16], [-8.21, -0.89, 36.78], [-9.38, -2.64, 33.94], [-7.33, -2.75, 32.55], [-8.21, -0.83, 31.1]], "relaxed_positions_A": [[-8.73, -5.68, 7.51], [-6.54, -4.43, 6.7], [-6.54, -3.11, 9.03], [-8.72, -1.56, 9.16], [-8.72, -6.14, 11.32], [-6.54, -4.59, 11.28], [-6.54, -3.08, 13.48], [-8.72, -1.54, 13.48], [-8.72, -6.17, 15.66], [-6.54, -4.62, 15.66], [-6.54, -3.08, 17.84], [-8.72, -1.54, 17.84], [-8.72, -6.17, 20.02], [-6.54, -4.62, 20.02], [-6.54, -3.08, 22.2], [-8.72, -1.54, 22.2], [-8.7, -6.17, 24.38], [-6.54, -4.64, 24.34], [-6.57, -3.14, 26.52], [-8.67, -1.52, 26.53], [-8.82, -6.24, 28.73], [-6.68, -4.6, 28.72], [-8.73, 0.49, 7.51], [-6.54, 1.73, 6.7], [-6.54, 3.06, 9.03], [-8.72, 4.61, 9.16], [-8.72, 0.02, 11.32], [-6.54, 1.57, 11.28], [-6.54, 3.08, 13.48], [-8.72, 4.62, 13.48], [-8.72, 0.0, 15.66], [-6.54, 1.54, 15.66], [-6.54, 3.08, 17.84], [-8.72, 4.62, 17.84], [-8.72, 0.0, 20.02], [-6.54, 1.54, 20.02], [-6.54, 3.08, 22.2], [-8.72, 4.62, 22.2], [-8.72, 0.03, 24.37], [-6.52, 1.49, 24.3], [-6.55, 3.11, 26.38], [-8.71, 4.61, 26.59], [-8.57, 0.06, 28.68], [-6.56, 1.78, 28.62], [-4.37, -5.68, 7.51], [-2.18, -4.43, 6.7], [-2.18, -3.11, 9.03], [-4.36, -1.56, 9.16], [-4.36, -6.14, 11.32], [-2.18, -4.59, 11.28], [-2.18, -3.08, 13.48], [-4.36, -1.54, 13.48], [-4.36, -6.17, 15.66], [-2.18, -4.62, 15.66], [-2.18, -3.08, 17.84], [-4.36, -1.54, 17.84], [-4.36, -6.17, 20.02], [-2.18, -4.62, 20.02], [-2.18, -3.08, 22.2], [-4.36, -1.54, 22.2], [-4.37, -6.17, 24.4], [-2.19, -4.61, 24.39], [-2.18, -3.07, 26.59], [-4.4, -1.59, 26.68], [-4.54, -6.1, 28.7], [-2.19, -4.81, 28.64], [-4.37, 0.49, 7.51], [-6.54, -10.6, 6.7], [-6.54, -9.27, 9.03], [-8.72, -7.72, 9.16], [-4.36, 0.02, 11.32], [-6.54, -10.76, 11.28], [-6.54, -9.25, 13.48], [-8.72, -7.71, 13.48], [-4.36, 0.0, 15.66], [-6.54, -10.79, 15.66], [-6.54, -9.25, 17.84], [-8.72, -7.71, 17.84], [-4.36, 0.0, 20.02], [-6.54, -10.79, 20.02], [-6.54, -9.25, 22.2], [-8.72, -7.71, 22.2], [-4.35, -0.06, 24.44], [-2.19, 1.51, 24.36], [-6.54, -9.26, 26.51], [-8.72, -7.75, 26.53], [-4.46, 0.23, 28.66], [-2.12, 1.42, 28.59], [-4.37, -11.84, 7.51], [-10.9, -4.43, 6.7], [-10.9, -3.11, 9.03], [-4.36, -7.72, 9.16], [-4.36, -12.31, 11.32], [-10.9, -4.59, 11.28], [-10.9, -3.08, 13.48], [-4.36, -7.71, 13.48], [-4.36, -12.33, 15.66], [-10.9, -4.62, 15.66], [-10.9, -3.08, 17.84], [-4.36, -7.71, 17.84], [-8.72, 6.17, 20.02], [-10.9, -4.62, 20.02], [-10.9, -3.08, 22.2], [-4.36, -7.71, 22.2], [-0.01, -0.0, 24.39], [-10.89, -4.65, 24.32], [-10.85, -3.03, 26.4], [-4.37, -7.74, 26.59], [-12.84, -5.95, 28.59], [-10.76, -4.42, 28.58], [-9.12, 0.9, 45.3], [-7.06, 0.74, 43.9], [-7.89, 2.64, 42.53], [-9.09, 0.97, 39.71], [-7.02, 0.81, 38.32], [-7.86, 2.7, 36.93], [-8.91, 1.02, 34.03], [-6.96, 0.87, 32.49], [-7.9, 2.78, 31.17], [-8.76, 4.5, 45.3], [-6.69, 4.34, 43.9], [-11.89, -6.1, 42.53], [-8.72, 4.56, 39.71], [-6.66, 4.4, 38.32], [-11.85, -6.03, 36.93], [-8.49, 4.62, 34.02], [-6.58, 4.45, 32.41], [-11.94, -5.99, 31.17], [-4.04, -10.4, 45.3], [-10.69, -4.4, 43.9], [-11.53, -2.5, 42.53], [-4.0, -10.34, 39.71], [-10.65, -4.33, 38.32], [-11.49, -2.44, 36.93], [-3.97, -10.26, 34.06], [-10.63, -4.26, 32.59], [-11.42, -2.31, 31.29], [-3.68, -6.81, 45.3], [-10.33, -0.8, 43.9], [-2.44, -5.07, 42.53], [-3.64, -6.74, 39.71], [-10.29, -0.74, 38.32], [-2.41, -5.01, 36.93], [-3.51, -6.62, 34.1], [-10.19, -0.68, 32.7], [-2.31, -4.87, 31.47], [-3.31, -3.21, 45.3], [-1.24, -3.37, 43.9], [-2.08, -1.47, 42.53], [-3.27, -3.14, 39.71], [-1.21, -3.3, 38.32], [-2.04, -1.41, 36.93], [-3.3, -3.1, 34.16], [-9.84, 2.96, 32.8], [-1.98, -1.39, 31.36], [-2.95, 0.38, 45.3], [-0.88, 0.23, 43.9], [-6.08, -10.21, 42.53], [-2.91, 0.45, 39.71], [-0.84, 0.29, 38.32], [-6.04, -10.14, 36.93], [-2.83, 0.51, 34.12], [-0.79, 0.34, 32.71], [-5.92, -10.06, 31.3], [-6.94, -8.35, 45.3], [-4.88, -8.51, 43.9], [-5.71, -6.61, 42.53], [-6.91, -8.28, 39.71], [-4.84, -8.44, 38.32], [-5.68, -6.55, 36.93], [-6.94, -8.2, 33.86], [-4.73, -8.33, 32.69], [-5.45, -6.52, 31.16], [-6.58, -4.75, 45.3], [-4.51, -4.91, 43.9], [-5.35, -3.01, 42.53], [-6.54, -4.68, 39.71], [-4.48, -4.85, 38.32], [-5.31, -2.95, 36.93], [-6.58, -4.69, 33.93], [-4.43, -4.77, 32.69], [-5.21, -2.87, 31.24], [-6.22, -1.16, 45.3], [-4.15, -1.31, 43.9], [-4.99, 0.58, 42.53], [-6.18, -1.09, 39.71], [-4.11, -1.25, 38.32], [-4.95, 0.65, 36.93], [-6.18, -1.0, 33.96], [-4.04, -1.21, 32.74], [-4.81, 0.56, 31.21], [-5.86, 2.44, 45.3], [-3.79, 2.28, 43.9], [-8.98, -8.15, 42.53], [-5.82, 2.51, 39.71], [-3.75, 2.35, 38.32], [-8.95, -8.09, 36.93], [-5.73, 2.58, 33.81], [-3.65, 2.36, 32.53], [-8.88, -7.84, 30.75], [-9.85, -6.29, 45.3], [-7.78, -6.45, 43.9], [-8.62, -4.55, 42.53], [-9.81, -6.23, 39.71], [-7.74, -6.39, 38.32], [-8.58, -4.49, 36.93], [-9.72, -6.21, 33.8], [-7.7, -6.32, 32.4], [-8.59, -4.36, 31.16], [-9.49, -2.7, 45.3], [-7.42, -2.86, 43.9], [-8.26, -0.96, 42.53], [-9.45, -2.63, 39.71], [-7.38, -2.79, 38.32], [-8.22, -0.9, 36.93], [-9.36, -2.66, 33.98], [-7.32, -2.76, 32.56], [-8.21, -0.83, 31.11]], "largest_force_eV_per_A": 0.045}, "run_times": ["structure search with the learned potential PET-MAD and D3 (218 atoms): 262 s on 16 vCPUs (AMD EPYC).", "r²SCAN+rVV10 potentials and edges of a bulk crystal in our DFT code (2 atoms): 8 s on 16 vCPUs (AMD EPYC).", "HSE06 band edges of a bulk crystal in our DFT code (2 atoms): 15 s on 16 vCPUs (AMD EPYC).", "r²SCAN+rVV10 relaxation of a slab in our DFT code, 3 runs (108 to 218 atoms): 45 to 1,539 s each on 16 vCPUs (AMD EPYC).", "r²SCAN+rVV10 single point of a slab in our DFT code (218 atoms): 585 s on 60 vCPUs (AMD EPYC).", "r²SCAN+rVV10 single point of a slab in our DFT code, 2 runs (108 to 110 atoms): 174 to 178 s each on 16 vCPUs (AMD EPYC)."]}